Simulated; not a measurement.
{"property": "ideal shear strength", "host": "AlN", "load": "shear on (1 0 -1 0) along [-1 2 -1 0]", "guest": "B on 1 of 4 Al sites", "cell": "Al3BN4", "series": ["The ideal strength of wurtzite AlN in shear on (1 0 -1 0) along [-1 2 -1 0], with a guest on 1 of 4 Al sites", "The ideal strength of wurtzite AlN in shear on (1 0 -1 0) along [-1 2 -1 0], by its share of B on Al sites"], "definition": "The crystal's (1 0 -1 0) planes, whose normal is z, are sheared evenly towards [-1 2 -1 0], which is x, with its atoms and the other five stresses relaxed. The guests form an ordered, neutral superlattice in which they fill whole (0 0 0 1) planes, whether or not so much would dissolve. Its planes of guests can set the peak, so a random solution's strength may be quite different. The ideal strength is the first peak of the true stress against the engineering strain, along a path that keeps the cell's periodicity and the symmetry that the load leaves. It is an upper bound for a crystal with no defects, and real ones usually fail far below it.", "method": "r²SCAN, PBEsol and RPBE each relaxed the crystal and followed its own path, in VASP 6.6.1 (a patched build), in a cell of 8 atoms with 1,125 k-points and Gaussian smearing of 0.1 eV. All values are from plane waves to 600 eV and the PAW datasets Al, B_GW and N_GW_new. Stresses were corrected for the basis's Pulay stress. An optimiser of ours relaxed whatever the load's symmetry leaves free, until what was left should change the stress by about 1% or 0.02 GPa, though a point, even the peak, can be some 6% high where the crystal is about to give way. The highest point was then nudged, within that symmetry, and relaxed again more tightly. A fall of under 2% or 0.1 GPa isn't counted as a peak. The peak is the highest calculated point, so its strain can be off by half a step, and its stress can be about 2% low. HSE06 is a single point at r²SCAN's peak, on 64 k-points. Its stress is the slope of its energy along that path, with r²SCAN's change to the finer mesh added, so it only estimates its own peak. The runs had no spin. With no load, the cell was also relaxed from a shake, which found nothing over 0.015 eV lower. It was then relaxed with each unlike bond of the guest pulled open by 1 Å, which led to a form that is 0.22 eV lower, and was kept. The pure host's path, on its own usual k-mesh, was tested near its highest stress, and further back if it was unstable there. The test took the phonons by finite displacements (Phonopy), at the 8 wavevectors of a supercell of 32 atoms with 64 k-points, and long waves in every direction from the elastic constants under that stress. It misses instabilities at other wavevectors, and any that has healed by that strain. Wavevectors are in the conventional cell's reciprocal vectors. Gaps are those on the k-mesh. There is no spin–orbit coupling, zero-point motion or temperature.", "known_errors": "Values of this sort haven't been checked against measurements. In a sample of cases, a finer k-mesh with less smearing moved most peaks by under 1%, but several metals' by up to 7%. Where a curve pauses, the mesh can also decide whether that pause counts as the first peak, and so change the value severalfold. Single points in a second code, our DFT code, on the same structures gave most peak stresses within 2%, and all over 1 GPa within 6%. Where PBEsol's peak was estimated in the same way as HSE06's, as a test, it missed that functional's own by 1% at the median, but by over 10% in a few cases. ", "doubts": ["Some of these results are doubtful; see the notes after them."], "how_the_path_ends": {"r2SCAN, PBEsol and RPBE": "The stress passes through a smooth peak."}, "earlier_instability": "Whether a distortion that the path forbids sets in earlier wasn't tested. In r²SCAN, in the pure host, no tested phonon or long wave is clearly unstable at a strain of 21.0%, where the stress is 99% of its highest.", "pure_host_peak_stress_on_the_same_k_points_GPa": {"r2SCAN": 19.9, "PBEsol": 16.8, "RPBE": 18.0}, "agreement_on_the_change": "The methods agree on the sign. They span 1.6 percentage points, or 4% of their mean size.", "unstrained_crystal": {"space_group": "Cm (8)", "conventional_cell_to_which_the_indices_refer_as_a_mean_over_the_supercell": {"r2SCAN": {"a_ang": 3.107, "b_ang": 2.875, "c_ang": 4.86, "beta": 85.47, "gamma": 117.56}, "PBEsol": {"a_ang": 3.112, "b_ang": 2.878, "c_ang": 4.873, "beta": 85.63, "gamma": 117.54}, "RPBE": {"a_ang": 3.151, "b_ang": 2.905, "c_ang": 4.923, "beta": 85.37, "gamma": 117.45}}, "volume_that_the_guest_adds_good_to_about_1_r2SCAN_ang3": -6.4, "structure_r2SCAN": {"cell_ang": [[-1.438, 0.245, 2.744], [2.875, 0.0, 0.0], [0.0, 9.721, 0.0]], "atoms_ang": ["Al 0.000 2.488 2.045", "N 1.438 1.769 1.126", "N 0.000 4.348 1.924", "Al 1.438 4.922 0.888", "Al 0.000 7.516 1.598", "N 1.438 6.775 0.685", "N 0.000 9.379 1.410", "B 1.438 9.996 1.299"]}}, "path_r2SCAN": {"columns": ["strain_percent", "stress_GPa", "energy_meV_per_atom", "volume_change_percent", "strain_along_z_percent", "the_Al–N_bond_that_stretches_most_ang", "gap_eV"], "rows": ["0.0 | 0.0 | 0.0 | 0.0 | 0.0 | 1.863 | 3.56", "1.4 | 1.34 | 0.6 | 0.0 | 0.0 | 1.865 | 3.47", "3.5 | 3.3 | 3.5 | 0.0 | 0.1 | 1.869 | 3.33", "7.0 | 6.34 | 13.7 | -0.1 | 0.3 | 1.875 | 3.1", "10.5 | 8.92 | 29.8 | -0.3 | 0.6 | 1.882 | 2.82", "14.0 | 10.9 | 50.9 | -0.5 | 0.9 | 1.889 | 2.53", "17.5 | 12.1 | 75.3 | -1.0 | 1.2 | 1.896 | 2.25", "22.8 | 12.1 | 114.4 | -2.0 | 1.5 | 1.905 | 1.79", "24.5 | 11.5 | 127.0 | -2.5 | 1.6 | 1.907 | 1.64"]}, "path_RPBE_strain_percent_and_stress_GPa": "0.0 0.0; 1.4 1.17; 3.5 2.9; 7.0 5.58; 10.5 7.84; 14.0 9.6; 17.5 10.7; 21.0 11.0; 22.8 10.8; 24.5 10.4", "at_the_highest_stress_r2SCAN": {"space_group": "P1 (1)", "stresses_xx_yy_zz_yz_xz_xy_GPa_tension_positive": [-0.02, -0.03, -0.02, 0.01, 12.3, 0.0], "bonds_in_the_cell_with_their_lengths_unstrained_and_here_ang": ["1 Al–N: 1.86 to 1.90", "1 Al–N: 1.85 to 1.88", "1 Al–N: 1.86 to 1.89", "1 Al–N: 1.88 to 1.91", "1 Al–N: 1.89 to 1.92", "1 Al–N: 1.90 to 1.92", "1 B–N: 1.50 to 1.51", "2 more sets", "3 Al–N: 1.86 to 1.86", "1 Al–N: 1.87 to 1.87", "2 B–N: 1.57 to 1.54"], "structure": {"cell_ang": [[-0.832, 0.373, 2.783], [2.805, 0.0, 0.0], [-0.224, 9.665, 0.0]], "atoms_ang": ["Al 0.262 2.581 2.189", "N 1.654 1.846 1.196", "N 0.143 4.436 2.023", "Al 1.516 4.920 0.868", "Al 0.189 7.514 1.537", "N 1.571 6.757 0.554", "N 0.045 9.378 1.410", "B 1.449 10.008 1.354"]}}, "gaps_there_on_HSE06's_mesh_eV": {"HSE06": 2.46, "r2SCAN": 1.86}, "notes_on_the_results": {"doubts": ["The guest's cell distorts with no load, and only one of that distortion's orientations to the load was followed."]}, "run_times": ["r²SCAN relaxation of the crystal, in VASP, 4 runs (4 to 8 atoms): 31 to 1,038 s each on 16 vCPUs (AMD EPYC).", "r²SCAN relaxations of the crystal with its guest, in VASP, 2 runs (8 atoms): 560 to 662 s each on 16 vCPUs (AMD EPYC).", "r²SCAN relaxations along the path, in VASP, 6 runs (4 to 8 atoms): 451 to 1,990 s each on 16 vCPUs (AMD EPYC).", "r²SCAN phonons and stiffness of the unstrained crystal, in VASP (32 atoms): 849 s on 32 vCPUs (AMD EPYC).", "r²SCAN phonons and stiffness of the strained crystal, in VASP (32 atoms): 3,470 s on 32 vCPUs (AMD EPYC).", "HSE06 single point at the peak, in VASP (8 atoms): 239 s on 32 vCPUs (Intel Xeon).", "r²SCAN single point at the peak, in VASP (8 atoms): 27 s on 16 vCPUs (AMD EPYC).", "PBEsol relaxation of the crystal, in VASP, 2 runs (4 to 8 atoms): 25 to 170 s each on 16 vCPUs (AMD EPYC, Intel Xeon).", "PBEsol relaxations along the path, in VASP, 2 runs (4 to 8 atoms): 444 to 1,006 s each on 16 vCPUs (AMD EPYC, Intel Xeon).", "RPBE relaxation of the crystal, in VASP, 2 runs (4 to 8 atoms): 45 to 303 s each on 16 vCPUs (AMD EPYC).", "RPBE relaxations along the path, in VASP, 2 runs (4 to 8 atoms): 438 to 1,426 s each on 16 vCPUs (AMD EPYC)."]}